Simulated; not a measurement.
{"formula": "LaNb2Ni9", "space_group": "R-3m", "property": "Bader charges", "method": {"name": "r²SCAN, with Bader's analysis of the density", "program": "our DFT code", "known_error": "In our tests on over 100 crystals, our DFT code's and VASP's mean charges of an element differed by 0.01 e in the median, and by about 0.3 e at most, in perchlorates, where our DFT code's match a calculation with all the electrons."}, "notes": ["Sites are numbered by element in the order of the structure's list, and are given only where an element's atoms differ by 0.05 e or more.", "A Bader charge is not an oxidation state: in a salt it's usually smaller, and in an alloy it also counts how the atoms share the space.", "Our own script averages the atoms' charges, and gives any maximum of the density on a bond between two like atoms of a non-metal or metalloid to those atoms.", "Electrons between the atoms, as in an electride, count as an atom's unless the density has a maximum there."], "caution": "The crystal's structure or ground state is in some doubt; see the notes after the results.", "values": {"mean_charges_e": {"La": 1.35, "Nb": 1.07, "Ni": -0.39}, "charges_of_unlike_sites_e": {"Ni1": -0.41, "Ni2": -0.27, "Ni3": -0.42}, "mean_basin_volumes_Å3": {"La": 18.3, "Nb": 14.4, "Ni": 12.4}}, "structure": {"cell": {"a": 4.824, "c": 23.62}, "sites": [["La", "3a", 0, 0, 0], ["Nb", "6c", 0, 0, 0.1446], ["Ni", "3b", 0, 0, 0.5], ["Ni", "6c", 0, 0, 0.3332], ["Ni", "18h", 0.1644, 0.8356, 0.246]], "relaxed_in": "r²SCAN", "starting_structure": "a guess, made by putting other elements into a known structure and scaling its cell"}, "ground_state": {"method": "r²SCAN", "program": "our DFT code", "energy_above_hull_meV_per_atom": 89, "magnetic_order": "antiferromagnetic", "kind_of_order_is_decided_in_this_method": false}, "notes_on_the_results": {"notes": ["The remaining notes are on the crystal's structure and ground state.", "The magnetic order is undecided, since the lowest states are too close to rank with confidence. DFT often gives a metal weak moments that the real one lacks, so this one's may not be real."]}, "run_times": {"this_property": ["Our DFT code, r²SCAN single point with Bader charges (24 atoms, 392 k-points, spin-polarised): 2.2 min on 16 vCPUs (Intel Xeon)."]}}